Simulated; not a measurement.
{"material": "Pm-3m Pd₃Sn(110) on I-42d ZnSnAs₂(110)", "family": "metals on semiconductors and insulators", "design": {"substrate": "ZnSnAs2", "film": "Pd3Sn", "fit": 1}, "method": "One abrupt interface between two stoichiometric slabs in vacuum, at 0 K, with the film strained to the substrate. Indices are on the axes of each space group's standard setting. Each crystal was relaxed beforehand in r²SCAN+rVV10 in VASP. The learned potential PET-MAD ranked its faces and endings, and with D3 chose the arrangement, and but for magnetic metals and some other magnets set the film's thinning and inner displacements and each slab's far face, which DFT holds as they are. r²SCAN+rVV10 in our DFT code (PAW, 480 eV, dipole correction) relaxed up to 6 Å on each side of the interface, and the same atoms of each slab alone, for up to three pairs of endings. The values are those of the pair with the highest work of separation less the cost of its two cuts, which is the potential's less what the bare slabs gain in DFT. Band edges are those of the unstrained bulk crystals in HSE06, plus any spin–orbit shift from r²SCAN in VASP, lined up by the atoms' potentials in each slab's middle, and followed to the interface along any field there.", "check_against_measurements": {"summary": "The barriers were compared with published measurements on 249 pairs, whatever face was measured and with a pair's two barriers related by its measured gap, and were 0.45 eV off for electrons and 0.53 for holes (root mean square), with the largest misses on wide gaps. Their differences between two substrates under one metal beat predicting none, though for electrons only narrowly without the gaps of over 5 eV, but those between two metals on one substrate didn't: they were 0.44 eV off against 0.38, though 70% of those measured at 0.2 eV or more had the right sign. The works were compared with those of 62 pairs, mostly from liquid drops on ceramics or glass and then raised by 28% (the median by which the solid metals' calculated surface energies exceed their liquids' measured surface tensions), and were 0.76 J/m² too high on average, most of all on nitrides, SiC and diamond, and their differences were worse than predicting none (1.04 against 0.54 J/m²). The dipole is unchecked. Where two metals' barriers were calculated to differ by 0.65 eV or more, the measured difference was typically a third of that, so a ranking of metals is the calculation's, and may not hold in real contacts. The 25 electron barriers that were calculated at 0.6 eV or less, with 1.5 eV or more for holes, were 0.5 eV too low on average. About a fifth of the library was added after this comparison: most of its magnets, ordered alloys and semimetals, every crystal of over 24 atoms, and those with Pr, Nd or a noble gas. Eleven electron barriers with those metals, seven of them Cr's, were then 0.77 eV off, or 0.43 without Cr on BN, which was 2.2 eV too low. Three more were stopped unfinished.", "properties": {"electron barrier": {"bar": "missed, with an error in a change of substrate of 0.63 eV, against a bar of 0.40 and 1.31 for predicting no change", "least_change_taken_as_resolved": "0.65 eV"}, "hole barrier": {"bar": "missed, with an error in a change of substrate of 0.80 eV, against a bar of 0.40 and 1.71 for predicting no change", "least_change_taken_as_resolved": "0.8 eV"}}, "failed": {"a barrier's change between two metals on one substrate": "an error of 0.44 eV, against a bar of 0.40 and 0.38 for predicting no change", "work of separation": "an error in a change of 1.04 J/m², against a bar of 0.45 and 0.54 for predicting no change"}}, "known_limit": "Against measurements of liquid metals on crystals with a gap, this method's works of separation did worse than predicting no change. They are those of ideal, clean faces, and can be many times the measured ones, above all on diamond, SiC and nitrides. Our DFT code often warns that a k-mesh, which is shifted off Γ, lacks the crystal's symmetry. For 107 bulk crystals with that warning, the HSE06 gaps were within 0.1 eV of VASP's. Its effect on the slabs is untested.", "warnings": ["Nothing tests how far the two crystals would react in time, or whether this interface could be grown. Other faces, endings or oxygen contents can give very different values."], "substrate": {"formula": "ZnSnAs2", "space_group": "I-42d", "lattice_lengths_A": [5.851, 5.851, 11.709], "face": "(110)", "cells_in_the_ending": 1, "outer_planes_before_relaxing": "ZnSnAs₂, ZnSnAs₂ at 2.2 Å", "on_the_relaxed_bare_face": "each element's outermost atom lies at a depth of 0.0 Å for As, 0.7 Å for Sn and 0.8 Å for Zn", "hse06_gap_eV": 0.64, "r2scan_rvv10_gap_without_spin_orbit_coupling_eV": 0.35, "spin_orbit_coupling_included": true, "bare_ionisation_energy_eV": 5.12, "bare_electron_affinity_eV": 4.48}, "film": {"formula": "Pd3Sn", "space_group": "Pm-3m", "lattice_lengths_A": [3.993, 3.993, 3.993], "face": "(110)", "cells_in_the_ending": 1, "outer_planes_before_relaxing": "Pd₂, PdSn at 1.4 Å, Pd₂ at 2.8 Å", "on_the_relaxed_bare_face": "each element's outermost atom lies at a depth of 0.0 Å for Pd and 1.1 Å for Sn", "note": "The lattice lengths are the unstrained crystal's, and the bare levels the strained film's.", "bare_work_function_eV": 4.35}, "fit": "2 cells of Pd₃Sn(110) on 1 of ZnSnAs₂(110), with [1-1-1] along [1-11], in 48.4 Å² and 84 atoms; the film is strained by +3.7% and +3.6% in the plane and −2.4% along its normal", "values": {"electron_barrier_eV": 0.35, "hole_barrier_eV": 0.29, "work_of_separation_J_per_m2": 2.41, "shortest_distance_across_A": 2.41, "interface_dipole_eV": -0.47}, "standard_errors": {}, "definitions": {"electron_barrier_eV": "The substrate's conduction edge less the Fermi level.", "hole_barrier_eV": "The Fermi level less the substrate's valence edge.", "work_of_separation_J_per_m2": "The energy to part the interface into two relaxed slabs, with the film still strained.", "shortest_distance_across_A": "The shortest distance between an atom of the substrate and one of the film.", "interface_dipole_eV": "How far joining raises the film's levels against the substrate's, from where a common vacuum level puts them."}, "search": ["the learned potential PET-MAD, with D3's dispersion, relaxed 32 placings of 3 pairs of endings, and has a work of separation of 2.42 J/m² for this one", "ZnSnAs₂ ends, before relaxing and in one cell of its face, in ZnSnAs₂, ZnSnAs₂ at 2.2 Å", "Pd₃Sn ends, before relaxing and in one cell of its face, in Pd₂, PdSn at 1.4 Å, Pd₂ at 2.8 Å"], "other_endings": ["in the same DFT with Pd₃Sn ending in Pd, PdSn at 1.4 Å, Pd₂ at 2.8 Å (the cut goes through a plane of Pd₂, and leaves it partly filled, with Pd), which ranks 0.80 J/m² behind: electron barrier 0.18 eV, hole barrier 0.46 eV, dipole −0.26 eV and work of separation 1.79 J/m², with a bare work function of 4.40 eV for Pd₃Sn and Pd–Zn nearest across (its joined cell's furthest atom, of Pd, moved 2.30 Å; less sure, for charge in r²SCAN's own bands, a rearranged joined cell and a rearranged bare slab)", "in the same DFT with Pd₃Sn ending in PdSn, Pd₂ at 1.4 Å, PdSn at 2.8 Å, which ranks 0.88 J/m² behind: electron barrier 0.11 eV, hole barrier 0.54 eV, dipole +0.05 eV and work of separation 1.54 J/m², with a bare work function of 4.63 eV for Pd₃Sn and Pd–Zn nearest across (its joined cell's furthest atom, of As, moved 0.31 Å; less sure, for charge in r²SCAN's own bands)"], "bonding": "shortest distance across 2.41 Å (Pd–As, the film's atom first); contacts within 1.17 times their covalent radii and 0.7 Å of both atoms' shortest: Pd–As 8.3 per nm² at 2.41–2.47 Å, Pd–Zn 10.3 per nm² at 2.53–2.92 Å, Pd–Sn 10.3 per nm² at 2.71–2.81 Å", "structure": {"cell_A": [[7.169, 0.0, 0.0], [-2.394, 6.757, 0.0], [0.0, 0.0, 48.0]], "symbols": "As Zn Sn As As Zn Sn As As Zn Sn As As Zn Sn As As Zn Sn As As Zn Sn As As Zn Sn As As Zn Sn As As Zn Sn As As Zn Sn As As Zn Sn As Pd Sn Pd Pd Pd Sn Pd Pd Pd Sn Pd Pd Pd Sn Pd Pd Pd Sn Pd Pd Pd Sn Pd Pd Pd Sn Pd Pd Pd Sn Pd Pd Pd Sn Pd Pd Pd Sn Pd Pd", "substrate_atoms": 44, "positions_from_the_learned_potential_A": [[4.86, 4.08, 6.62], [2.67, 3.09, 7.28], [-2.02, 6.59, 7.25], [2.6, 0.79, 6.56], [1.25, 4.32, 8.8], [3.51, 0.04, 8.74], [-1.18, 3.35, 8.87], [5.87, 0.74, 9.0], [2.34, 0.76, 10.83], [-2.39, 6.75, 10.97], [2.39, 3.39, 10.95], [4.85, 4.29, 11.06], [6.03, 0.92, 12.92], [-1.2, 3.38, 13.02], [3.58, 0.0, 13.02], [1.14, 4.14, 13.11], [4.72, 4.14, 14.99], [2.39, 3.38, 15.09], [-0.0, 0.0, 15.09], [2.45, 0.92, 15.18], [1.25, 4.3, 17.06], [1.19, 6.76, 17.15], [-1.2, 3.38, 17.15], [5.92, 0.77, 17.25], [2.33, 0.77, 19.13], [-0.0, 0.0, 19.22], [2.39, 3.38, 19.22], [4.83, 4.3, 19.32], [6.03, 0.92, 21.19], [5.97, 3.38, 21.29], [3.58, 0.0, 21.29], [1.14, 4.14, 21.39], [4.73, 4.19, 23.21], [2.45, 3.35, 23.3], [7.12, 0.05, 23.43], [2.42, 0.93, 23.44], [1.39, 4.23, 25.28], [1.19, 6.67, 25.3], [-1.09, 3.43, 25.29], [5.85, 0.84, 25.65], [2.28, 0.04, 27.39], [6.55, 0.54, 28.04], [1.63, 3.94, 27.95], [-1.62, 4.76, 27.48], [6.4, 0.59, 41.32], [-0.78, 5.66, 41.44], [-0.81, 3.16, 40.25], [4.05, 4.79, 40.25], [-0.77, 5.66, 38.75], [6.4, 0.59, 38.73], [4.0, 4.82, 37.46], [-0.76, 3.13, 37.46], [6.4, 0.6, 36.05], [-0.77, 5.66, 36.05], [-0.77, 3.13, 34.67], [4.01, 4.82, 34.67], [-0.76, 5.65, 33.34], [6.4, 0.59, 33.31], [4.04, 4.82, 31.94], [-0.79, 3.11, 31.94], [6.36, 0.62, 30.55], [-0.78, 5.67, 30.61], [-0.75, 3.18, 29.15], [3.86, 4.83, 29.19], [1.62, 3.97, 41.32], [4.0, 2.28, 41.44], [1.57, 6.54, 40.25], [1.66, 1.41, 40.25], [4.01, 2.29, 38.75], [1.62, 3.97, 38.73], [1.62, 1.44, 37.46], [1.62, 6.5, 37.46], [1.62, 3.97, 36.05], [4.01, 2.28, 36.05], [1.62, 6.51, 34.67], [1.62, 1.44, 34.67], [4.0, 2.29, 33.29], [1.62, 3.97, 33.35], [1.62, 1.41, 31.93], [1.63, 6.53, 31.94], [1.62, 3.96, 30.69], [4.03, 2.26, 30.47], [1.54, 6.47, 29.16], [1.58, 1.52, 29.16]], "relaxed_positions_A": [[4.86, 4.08, 6.62], [2.67, 3.09, 7.28], [-2.02, 6.59, 7.25], [2.6, 0.79, 6.56], [1.25, 4.32, 8.8], [3.51, 0.04, 8.74], [-1.18, 3.35, 8.87], [5.87, 0.74, 9.0], [2.34, 0.76, 10.83], [-2.39, 6.75, 10.97], [2.39, 3.39, 10.95], [4.85, 4.29, 11.06], [6.03, 0.92, 12.92], [-1.2, 3.38, 13.02], [3.58, 0.0, 13.02], [1.14, 4.14, 13.11], [4.72, 4.14, 14.99], [2.39, 3.38, 15.09], [0.0, 0.0, 15.09], [2.45, 0.92, 15.18], [1.25, 4.3, 17.06], [1.19, 6.76, 17.15], [-1.2, 3.38, 17.15], [5.92, 0.77, 17.25], [2.33, 0.77, 19.13], [0.0, 0.0, 19.22], [2.39, 3.38, 19.22], [4.83, 4.3, 19.32], [6.03, 0.92, 21.19], [5.97, 3.38, 21.29], [3.58, 0.0, 21.29], [1.14, 4.14, 21.39], [4.73, 4.21, 23.2], [2.47, 3.35, 23.3], [7.12, 0.06, 23.44], [2.43, 0.93, 23.43], [1.42, 4.21, 25.31], [1.19, 6.65, 25.28], [-1.07, 3.44, 25.26], [5.83, 0.85, 25.65], [2.29, 0.02, 27.38], [6.46, 0.59, 28.07], [1.62, 3.94, 27.98], [-1.58, 4.76, 27.48], [6.39, 0.59, 41.34], [-0.78, 5.66, 41.46], [-0.82, 3.15, 40.27], [4.05, 4.78, 40.27], [-0.78, 5.66, 38.77], [6.4, 0.59, 38.75], [4.0, 4.81, 37.48], [-0.77, 3.12, 37.48], [6.4, 0.59, 36.07], [-0.78, 5.66, 36.07], [-0.77, 3.12, 34.69], [4.0, 4.81, 34.69], [-0.77, 5.65, 33.37], [6.39, 0.59, 33.34], [4.04, 4.83, 31.95], [-0.78, 3.12, 31.97], [6.33, 0.63, 30.6], [-0.8, 5.68, 30.65], [-0.76, 3.19, 29.21], [3.87, 4.87, 29.17], [1.61, 3.97, 41.34], [4.0, 2.28, 41.46], [1.57, 6.53, 40.27], [1.66, 1.4, 40.27], [4.01, 2.28, 38.77], [1.61, 3.96, 38.75], [1.61, 1.44, 37.48], [1.62, 6.5, 37.48], [1.61, 3.97, 36.07], [4.0, 2.28, 36.07], [1.61, 6.5, 34.69], [1.62, 1.43, 34.69], [4.0, 2.28, 33.31], [1.62, 3.96, 33.37], [1.61, 1.4, 31.95], [1.61, 6.5, 31.96], [1.66, 3.93, 30.7], [4.02, 2.26, 30.54], [1.53, 6.47, 29.2], [1.55, 1.48, 29.16]], "largest_force_eV_per_A": 0.017}, "run_times": ["structure search with the learned potential PET-MAD and D3 (84 atoms): 183 s on 16 vCPUs (AMD EPYC).", "r²SCAN+rVV10 potentials and edges of a bulk crystal in our DFT code (8 atoms): 6 s on 16 vCPUs (AMD EPYC).", "HSE06 band edges of a bulk crystal in our DFT code (8 atoms): 9 s on 16 vCPUs (AMD EPYC).", "r²SCAN+rVV10 relaxation of a slab in our DFT code, 7 runs (40 to 84 atoms): 79 to 784 s each on 16 vCPUs (AMD EPYC, Intel Xeon).", "r²SCAN+rVV10 single point of a slab in our DFT code, 7 runs (40 to 84 atoms): 63 to 427 s each on 16 vCPUs (AMD EPYC, Intel Xeon)."]}